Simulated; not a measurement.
{"material": "P-6m2 TaN(10-10) on Pmmn CrSBr(001)", "family": "metals on semiconductors and insulators", "design": {"substrate": "CrSBr", "film": "TaN P-6m2", "fit": 1}, "method": "One abrupt interface between two stoichiometric slabs in vacuum, at 0 K, with the film strained to the substrate. Indices are on the axes of each space group's standard setting. Each crystal was relaxed beforehand in r²SCAN+rVV10 in VASP. The learned potential PET-MAD ranked its faces and endings, and with D3 chose the arrangement, and but for magnetic metals and some other magnets set the film's thinning and inner displacements and each slab's far face, which DFT holds as they are. r²SCAN+rVV10 in our DFT code (PAW, 480 eV, dipole correction) relaxed up to 6 Å on each side of the interface, and the same atoms of each slab alone, for up to three pairs of endings. The values are those of the pair with the highest work of separation less the cost of its two cuts, which is the potential's less what the bare slabs gain in DFT. Band edges are those of the unstrained bulk crystals in HSE06, plus any spin–orbit shift from r²SCAN in VASP, lined up by the atoms' potentials in each slab's middle, and followed to the interface along any field there.", "check_against_measurements": {"summary": "The barriers were compared with published measurements on 249 pairs, whatever face was measured and with a pair's two barriers related by its measured gap, and were 0.45 eV off for electrons and 0.53 for holes (root mean square), with the largest misses on wide gaps. Their differences between two substrates under one metal beat predicting none, though for electrons only narrowly without the gaps of over 5 eV, but those between two metals on one substrate didn't: they were 0.44 eV off against 0.38, though 70% of those measured at 0.2 eV or more had the right sign. The works were compared with those of 62 pairs, mostly from liquid drops on ceramics or glass and then raised by 28% (the median by which the solid metals' calculated surface energies exceed their liquids' measured surface tensions), and were 0.76 J/m² too high on average, most of all on nitrides, SiC and diamond, and their differences were worse than predicting none (1.04 against 0.54 J/m²). The dipole is unchecked. Where two metals' barriers were calculated to differ by 0.65 eV or more, the measured difference was typically a third of that, so a ranking of metals is the calculation's, and may not hold in real contacts. The 25 electron barriers that were calculated at 0.6 eV or less, with 1.5 eV or more for holes, were 0.5 eV too low on average. About a fifth of the library was added after this comparison: most of its magnets, ordered alloys and semimetals, every crystal of over 24 atoms, and those with Pr, Nd or a noble gas. Eleven electron barriers with those metals, seven of them Cr's, were then 0.77 eV off, or 0.43 without Cr on BN, which was 2.2 eV too low. Three more were stopped unfinished.", "properties": {"electron barrier": {"bar": "missed, with an error in a change of substrate of 0.63 eV, against a bar of 0.40 and 1.31 for predicting no change", "least_change_taken_as_resolved": "0.65 eV"}, "hole barrier": {"bar": "missed, with an error in a change of substrate of 0.80 eV, against a bar of 0.40 and 1.71 for predicting no change", "least_change_taken_as_resolved": "0.8 eV"}}, "failed": {"a barrier's change between two metals on one substrate": "an error of 0.44 eV, against a bar of 0.40 and 0.38 for predicting no change", "work of separation": "an error in a change of 1.04 J/m², against a bar of 0.45 and 0.54 for predicting no change"}}, "known_limit": "Against measurements of liquid metals on crystals with a gap, this method's works of separation did worse than predicting no change. They are those of ideal, clean faces, and can be many times the measured ones, above all on diamond, SiC and nitrides.", "warnings": ["HSE06 can miss a magnet's gap by over 1 eV. It makes those of iron(III)'s and chromium(III)'s oxides too wide, and those of manganese(II)'s compounds too narrow.", "Nothing tests how far the two crystals would react in time, or whether this interface could be grown. Other faces, endings or oxygen contents can give very different values."], "substrate": {"formula": "CrSBr", "space_group": "Pmmn", "lattice_lengths_A": [3.525, 4.746, 7.974], "face": "(001)", "cells_in_the_ending": 1, "outer_planes_before_relaxing": "Br, Cr at 1.8 Å, S at 2.2 Å", "on_the_relaxed_bare_face": "each element's outermost atom lies at a depth of 0.0 Å for Br, 1.8 Å for Cr and 2.2 Å for S", "hse06_gap_eV": 1.73, "r2scan_rvv10_gap_without_spin_orbit_coupling_eV": 0.89, "spin_orbit_coupling_included": true, "bare_ionisation_energy_eV": 6.88, "bare_electron_affinity_eV": 5.15}, "film": {"formula": "TaN", "space_group": "P-6m2", "lattice_lengths_A": [2.931, 2.931, 2.881], "face": "(10-10)", "cells_in_the_ending": 1, "outer_planes_before_relaxing": "N, Ta at 0.8 Å, N at 2.5 Å", "on_the_relaxed_bare_face": "each element's outermost atom lies at a depth of 0.0 Å for N and 0.6 Å for Ta", "note": "The lattice lengths are the unstrained crystal's, and the bare levels the strained film's.", "bare_work_function_eV": 5.47}, "fit": "6 cells of TaN(10-10) on 3 of CrSBr(001), with [1-210] along [110], in 50.2 Å² and 114 atoms; the film is strained by +2.2% and −3.0% in the plane and +0.2% along its normal", "values": {"electron_barrier_eV": 0.41, "hole_barrier_eV": 1.32, "work_of_separation_J_per_m2": 0.3, "shortest_distance_across_A": 3.45, "interface_dipole_eV": -0.09}, "standard_errors": {}, "definitions": {"electron_barrier_eV": "The substrate's conduction edge less the Fermi level.", "hole_barrier_eV": "The Fermi level less the substrate's valence edge.", "work_of_separation_J_per_m2": "The energy to part the interface into two relaxed slabs, with the film still strained.", "shortest_distance_across_A": "The shortest distance between an atom of the substrate and one of the film.", "interface_dipole_eV": "How far joining raises the film's levels against the substrate's, from where a common vacuum level puts them."}, "search": ["the learned potential PET-MAD, with D3's dispersion, relaxed 32 placings, and has a work of separation of 0.24 J/m² for this one", "CrSBr ends, before relaxing and in one cell of its face, in Br, Cr at 1.8 Å, S at 2.2 Å", "TaN ends, before relaxing and in one cell of its face, in N, Ta at 0.8 Å, N at 2.5 Å", "the potential has no spin, and was given Al in place of Cr", "in the search, magnetic CrSBr kept its bulk's structure throughout"], "other_endings": [], "bonding": "shortest distance across 3.45 Å (N–Br, the film's atom first); contacts within 1.17 times their covalent radii and 0.7 Å of both atoms' shortest: none", "magnetism": ["bulk CrSBr is ferromagnetic, with 3.1 µB on Cr and 3.0 µB for each formula unit, which came lowest from 7 collinear starts in VASP's r²SCAN before it was relaxed, though another nearly ties with it; longer and non-collinear orders weren't tried, and the real crystal's may differ", "in our DFT code's spheres, which differ from VASP's, its magnetic atoms nearest the interface have 2.8 µB on Cr, against 2.8 µB on Cr at the bare face; inside the slab they have 2.8 µB on Cr", "CrSBr's spin–orbit shifts are for one arbitrary direction of its spins", "with spins started as in the bulk, the joined cell has 53.9 µB, and its parts 54.0"], "moments_of_the_structures_atoms_bohr_magnetons": [-0.0, 2.78, -0.11, -0.11, 2.78, -0.0, -0.0, 2.78, -0.11, -0.11, 2.78, -0.0, -0.0, 2.78, -0.11, -0.11, 2.78, -0.0, -0.0, 2.78, -0.11, -0.11, 2.78, -0.0, -0.0, 2.78, -0.11, -0.11, 2.78, -0.0, -0.0, 2.78, -0.11, -0.11, 2.79, -0.0, -0.0, 2.78, -0.11, -0.11, 2.78, -0.0, -0.0, 2.78, -0.11, -0.11, 2.78, -0.0, -0.0, 2.78, -0.11, -0.11, 2.79, -0.0, -0.0, -0.0, -0.0, -0.0, -0.0, -0.0, -0.0, 0.0, -0.0, -0.01, 0.0, -0.0, -0.0, -0.0, -0.0, -0.0, -0.0, 0.0, -0.0, -0.0, -0.0, -0.0, -0.0, -0.0, -0.0, -0.0, -0.0, 0.0, -0.0, -0.0, -0.0, -0.0, -0.0, -0.0, -0.0, -0.0, -0.0, 0.0, -0.0, -0.01, -0.0, -0.0, -0.0, -0.0, -0.0, -0.0, -0.0, -0.0, -0.0, -0.0, 0.0, -0.0, -0.0, -0.0, -0.0, -0.0, -0.0, 0.0, -0.0, -0.0], "structure": {"cell_A": [[3.525, 4.746, 0.0], [-7.051, 4.746, 0.0], [0.0, 0.0, 50.4]], "symbols": "Br Cr S S Cr Br Br Cr S S Cr Br Br Cr S S Cr Br Br Cr S S Cr Br Br Cr S S Cr Br Br Cr S S Cr Br Br Cr S S Cr Br Br Cr S S Cr Br Br Cr S S Cr Br Ta N Ta N Ta N Ta N Ta N Ta N Ta N Ta N Ta N Ta N Ta N Ta N Ta N Ta N Ta N Ta N Ta N Ta N Ta N Ta N Ta N Ta N Ta N Ta N Ta N Ta N Ta N Ta N Ta N Ta N", "substrate_atoms": 54, "positions_from_the_learned_potential_A": [[-3.53, 7.12, 7.47], [-1.76, 7.12, 9.24], [-1.76, 4.75, 9.65], [-3.53, 7.12, 10.86], [-3.53, 4.75, 11.26], [-1.76, 4.75, 13.04], [-3.53, 7.12, 15.44], [-1.76, 7.12, 17.22], [-1.76, 4.75, 17.62], [-3.53, 7.12, 18.83], [-3.53, 4.75, 19.23], [-1.76, 4.75, 21.01], [-3.53, 7.12, 23.41], [-1.76, 7.12, 25.19], [-1.76, 4.75, 25.6], [-3.53, 7.12, 26.8], [-3.53, 4.75, 27.21], [-1.76, 4.75, 28.99], [0.0, 2.37, 7.47], [1.76, 2.37, 9.24], [-5.29, 4.75, 9.65], [0.0, 2.37, 10.86], [0.0, 0.0, 11.26], [-5.29, 4.75, 13.04], [0.0, 2.37, 15.44], [1.76, 2.37, 17.22], [-5.29, 4.75, 17.62], [0.0, 2.37, 18.83], [0.0, 0.0, 19.23], [-5.29, 4.75, 21.01], [0.0, 2.37, 23.41], [1.76, 2.37, 25.19], [-5.29, 4.75, 25.6], [0.0, 2.37, 26.8], [0.0, 0.0, 27.21], [-5.29, 4.75, 28.99], [-3.53, 2.37, 7.47], [-1.76, 2.37, 9.24], [1.76, 4.75, 9.65], [-3.53, 2.37, 10.86], [0.0, 4.75, 11.26], [1.76, 4.75, 13.04], [-3.53, 2.37, 15.44], [-1.76, 2.37, 17.22], [1.76, 4.75, 17.62], [-3.53, 2.37, 18.83], [0.0, 4.75, 19.23], [1.76, 4.75, 21.01], [-3.53, 2.37, 23.41], [-1.76, 2.37, 25.19], [1.76, 4.75, 25.6], [-3.53, 2.37, 26.8], [0.0, 4.75, 27.21], [1.76, 4.75, 28.99], [-4.7, 5.52, 42.93], [-6.76, 5.12, 42.09], [-5.59, 4.33, 40.4], [-4.12, 8.68, 39.55], [-4.71, 5.51, 37.87], [-6.77, 5.12, 37.02], [-5.59, 4.33, 35.32], [-4.13, 8.68, 34.48], [-2.95, 7.89, 32.72], [-6.77, 5.12, 32.11], [-2.94, 7.89, 42.93], [-5.0, 7.49, 42.09], [-3.82, 6.7, 40.4], [-5.89, 6.31, 39.55], [-2.95, 7.89, 37.87], [-5.0, 7.49, 37.02], [-3.83, 6.7, 35.32], [-5.88, 6.3, 34.48], [-4.71, 5.51, 32.71], [-5.0, 7.49, 32.11], [-0.0, 2.35, 42.93], [-2.06, 1.96, 42.09], [-0.89, 1.16, 40.4], [0.58, 5.51, 39.55], [-0.01, 2.35, 37.87], [-2.07, 1.96, 37.02], [-0.89, 1.16, 35.32], [0.58, 5.51, 34.48], [1.76, 4.72, 32.7], [-2.06, 1.96, 32.11], [1.76, 4.73, 42.93], [-0.3, 4.33, 42.09], [0.88, 3.54, 40.4], [-1.19, 3.14, 39.55], [1.75, 4.72, 37.87], [-0.3, 4.33, 37.02], [0.87, 3.54, 35.32], [-1.19, 3.14, 34.48], [-0.01, 2.35, 32.71], [-0.3, 4.33, 32.11], [-2.35, 3.94, 42.93], [-4.41, 3.54, 42.09], [-3.24, 2.75, 40.4], [-1.77, 7.1, 39.55], [-2.36, 3.93, 37.87], [-4.42, 3.54, 37.02], [-3.24, 2.75, 35.32], [-1.77, 7.1, 34.49], [-0.59, 6.31, 32.72], [-4.41, 3.53, 32.12], [-0.59, 6.31, 42.93], [-2.65, 5.91, 42.09], [-1.47, 5.12, 40.4], [-3.54, 4.72, 39.55], [-0.6, 6.31, 37.87], [-2.65, 5.91, 37.02], [-1.48, 5.12, 35.32], [-3.53, 4.72, 34.48], [-2.36, 3.93, 32.71], [-2.65, 5.91, 32.11]], "relaxed_positions_A": [[-3.53, 7.12, 7.47], [-1.76, 7.12, 9.24], [-1.76, 4.75, 9.65], [-3.53, 7.12, 10.86], [-3.53, 4.75, 11.26], [-1.76, 4.75, 13.04], [-3.53, 7.12, 15.44], [-1.76, 7.12, 17.22], [-1.76, 4.75, 17.62], [-3.53, 7.12, 18.83], [-3.53, 4.75, 19.23], [-1.76, 4.75, 21.01], [-3.53, 7.12, 23.41], [-1.76, 7.12, 25.19], [-1.76, 4.75, 25.6], [-3.52, 7.12, 26.81], [-3.53, 4.75, 27.21], [-1.77, 4.74, 28.99], [0.0, 2.37, 7.47], [1.76, 2.37, 9.24], [-5.29, 4.75, 9.65], [0.0, 2.37, 10.86], [0.0, 0.0, 11.26], [-5.29, 4.75, 13.04], [0.0, 2.37, 15.44], [1.76, 2.37, 17.22], [-5.29, 4.75, 17.62], [0.0, 2.37, 18.83], [0.0, 0.0, 19.23], [-5.29, 4.75, 21.01], [0.0, 2.37, 23.41], [1.76, 2.37, 25.19], [-5.29, 4.75, 25.6], [-0.0, 2.37, 26.8], [0.0, 0.0, 27.21], [-5.28, 4.75, 28.99], [-3.53, 2.37, 7.47], [-1.76, 2.37, 9.24], [1.76, 4.75, 9.65], [-3.53, 2.37, 10.86], [0.0, 4.75, 11.26], [1.76, 4.75, 13.04], [-3.53, 2.37, 15.44], [-1.76, 2.37, 17.22], [1.76, 4.75, 17.62], [-3.53, 2.37, 18.83], [0.0, 4.75, 19.23], [1.76, 4.75, 21.01], [-3.53, 2.37, 23.41], [-1.76, 2.37, 25.19], [1.76, 4.75, 25.6], [-3.53, 2.37, 26.81], [-0.0, 4.74, 27.21], [1.76, 4.74, 29.0], [-4.7, 5.52, 42.93], [-6.76, 5.12, 42.09], [-5.59, 4.33, 40.4], [-4.12, 8.68, 39.55], [-4.71, 5.51, 37.87], [-6.76, 5.12, 37.02], [-5.59, 4.33, 35.32], [-4.12, 8.68, 34.47], [-2.95, 7.89, 32.72], [-6.77, 5.12, 32.11], [-2.94, 7.89, 42.93], [-5.0, 7.49, 42.09], [-3.82, 6.7, 40.4], [-5.88, 6.3, 39.55], [-2.95, 7.89, 37.87], [-5.0, 7.49, 37.02], [-3.83, 6.7, 35.31], [-5.88, 6.3, 34.47], [-4.71, 5.51, 32.72], [-5.0, 7.49, 32.11], [-0.0, 2.35, 42.93], [-2.06, 1.96, 42.09], [-0.89, 1.16, 40.4], [0.58, 5.51, 39.55], [-0.01, 2.35, 37.87], [-2.06, 1.96, 37.02], [-0.89, 1.16, 35.31], [0.58, 5.51, 34.47], [1.75, 4.72, 32.71], [-2.07, 1.96, 32.11], [1.76, 4.72, 42.93], [-0.29, 4.33, 42.09], [0.88, 3.54, 40.4], [-1.18, 3.14, 39.55], [1.75, 4.72, 37.87], [-0.3, 4.33, 37.02], [0.87, 3.54, 35.31], [-1.18, 3.14, 34.47], [-0.01, 2.35, 32.72], [-0.3, 4.33, 32.11], [-2.35, 3.93, 42.93], [-4.41, 3.54, 42.09], [-3.24, 2.74, 40.4], [-1.77, 7.1, 39.55], [-2.36, 3.93, 37.87], [-4.41, 3.54, 37.02], [-3.24, 2.75, 35.31], [-1.77, 7.1, 34.47], [-0.59, 6.31, 32.72], [-4.41, 3.53, 32.12], [-0.59, 6.31, 42.93], [-2.65, 5.91, 42.09], [-1.47, 5.12, 40.4], [-3.53, 4.72, 39.55], [-0.6, 6.3, 37.87], [-2.65, 5.91, 37.02], [-1.48, 5.12, 35.32], [-3.53, 4.72, 34.47], [-2.36, 3.93, 32.72], [-2.65, 5.91, 32.12]], "largest_force_eV_per_A": 0.041}, "notes_on_the_results": {"warnings": ["Real CrSBr is an antiferromagnet, whose ferromagnetic layers alternate in direction."]}, "run_times": ["structure search with the learned potential PET-MAD and D3 (114 atoms): 136 s on 16 vCPUs (AMD EPYC).", "r²SCAN+rVV10 potentials and edges of a bulk crystal in our DFT code (6 atoms): 9 s on 16 vCPUs (AMD EPYC).", "HSE06 band edges of a bulk crystal in our DFT code (6 atoms): 20 s on 16 vCPUs (Intel Xeon).", "r²SCAN+rVV10 relaxation of a slab in our DFT code (114 atoms): 4,352 s on 16 vCPUs (AMD EPYC).", "r²SCAN+rVV10 single point of a slab in our DFT code (114 atoms): 2,494 s on 60 vCPUs (AMD EPYC).", "r²SCAN+rVV10 relaxation of a slab in our DFT code, 2 runs (54 to 60 atoms): 23 to 59 s each on 16 vCPUs (AMD EPYC).", "r²SCAN+rVV10 single point of a slab in our DFT code, 2 runs (54 to 60 atoms): 58 s each on 16 vCPUs (AMD EPYC)."]}